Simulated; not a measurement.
{"formula": "Nb12SnSb3", "space_group": "Pmmm", "property": "plasma frequency and Fermi velocity", "method": {"name": "r²SCAN", "program": "The DFT code and BoltzTraP2 26.3.1", "known_error": "In our tests on 28 metals, its plasma frequencies missed the measured ones by 13% in the median and were mostly too high, most of all in the magnets Fe and FeSn, at 1.7 and 2.6 times the measured."}, "notes": ["BoltzTraP2 interpolated the bands from 2177 irreducible k-points. The sums over the Fermi surface are at 300 K, without spin–orbit coupling. The plasma frequency is Drude's, unscreened. All electrons are taken to have one mean free path λ, which isn't calculated. Correlations that make electrons heavier are left out."], "structure": {"cell": {"a": 5.287, "b": 5.287, "c": 10.575}, "sites": [["Nb", "2m", 0, 0.2478, 0], ["Nb", "2n", 0, 0.2491, 0.5], ["Nb", "2s", 0.5, 0, 0.1259], ["Nb", "2s", 0.5, 0, 0.3746], ["Nb", "4x", 0.2487, 0.5, 0.2512], ["Sn", "1f", 0.5, 0.5, 0], ["Sb", "1h", 0.5, 0.5, 0.5], ["Sb", "2q", 0, 0, 0.2497]], "relaxed_in": "r²SCAN", "starting_structure": "a guess, made by putting other elements into another crystal's structure, and relaxing or resizing it with learned potentials"}, "values": {"plasma_frequency_eV": 2.37, "rms_fermi_velocity_1e5_m_per_s": 2.28, "resistivity_times_mean_free_path_1e-16_ohm_m2": 23.9, "lowest_plasma_frequency_eV": 2.2, "highest_plasma_frequency_eV": 2.5, "resistivity_times_mean_free_path_along_best_axis_1e-16_ohm_m2": 22.6, "resistivity_times_mean_free_path_along_worst_axis_1e-16_ohm_m2": 26.5}, "ground_state": {"method": "r²SCAN", "program": "dft", "energy_above_hull_meV_per_atom": 0, "magnetic_order": "none"}, "notes_on_the_results": {"notes": ["The plasma frequency is 2.50 eV along c, 2.39 along b and 2.20 along a, with a root mean square of 2.37. On their own k-mesh, these sums have 0.76 states per eV and atom at the Fermi level.", "The resistivity times λ is 22.6 × 10⁻¹⁶ Ω m² along c, 23.0 along b and 26.5 along a, with a harmonic mean of 23.9."]}, "run_times": {"this_property": ["r²SCAN single point with band energies, 11 runs (16 atoms, 144 k-points): from 15 s (bands at 60 k-points) to 53 s (bands at 726 k-points) on 16 vCPUs (AMD EPYC), summing to 7.2 min.", "BoltzTraP2, band interpolation and Boltzmann transport, 5 runs (16 atoms, 17 bands): from 3 s (60 irreducible k-points) to 39 s (2,177 irreducible k-points) on 4 vCPUs (AMD EPYC), summing to 60 s.", "Together these used 2.0 vCPU-hours."]}}